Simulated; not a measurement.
{"material": "Immm CsO(010) on Pnma GeS(100)", "family": "junctions of semiconductors and insulators", "design": {"substrate": "GeS", "film": "CsO", "fit": 1}, "method": "One abrupt interface between two stoichiometric slabs in vacuum, at 0 K, with the film strained to the substrate. Indices are on the axes of each space group's standard setting. Each crystal was relaxed beforehand in r²SCAN+rVV10 in VASP. The learned potential PET-MAD ranked its faces and endings, and with D3 chose the arrangement, and but for magnetic metals and some other magnets set the film's thinning and inner displacements and each slab's far face, which DFT holds as they are. r²SCAN+rVV10 in our DFT code (PAW, 480 eV, dipole correction) relaxed up to 6 Å on each side of the interface, and the same atoms of each slab alone, for up to three pairs of endings. The values are those of the pair with the highest work of separation less the cost of its two cuts, which is the potential's less what the bare slabs gain in DFT. Band edges are those of the unstrained bulk crystals in HSE06, plus any spin–orbit shift from r²SCAN in VASP, lined up by the atoms' potentials in each slab's middle, and followed to the interface along any field there.", "check_against_measurements": {"summary": "The valence offsets were compared with published measurements on 103 pairs, whatever face was measured, and the conduction offsets on 40, many of them derived from measured gaps. They were 0.91 and 0.93 eV off (root mean square). Half of the valence offsets were within 0.38 eV, but 19 missed by over 1 eV, and the worst by 3.9 eV. Sorted afterwards, those with a face that is said to be made neutral by a partly filled plane, or with a warning of a field, did no better than predicting no change, and those with a gap of over 6 eV were about 1.2 eV off. The work and the dipole are unchecked. About a fifth of the library was added after this comparison: most of its magnets, ordered alloys and semimetals, every crystal of over 24 atoms, and those with Pr, Nd or a noble gas.", "properties": {"valence offset": {"bar": "missed, with a mean error in a change of 0.92 eV, against a bar of 0.35 and 1.76 for predicting no change", "least_change_taken_as_resolved": "0.95 eV"}, "conduction offset": {"bar": "missed, with a mean error in a change of 0.70 eV, against a bar of 0.35 and 1.42 for predicting no change", "least_change_taken_as_resolved": "0.95 eV"}}}, "known_limit": "Our DFT code often warns that a k-mesh, which is shifted off Γ, lacks the crystal's symmetry. For 107 bulk crystals with that warning, the HSE06 gaps were within 0.1 eV of VASP's. Its effect on the slabs is untested.", "warnings": ["Nothing tests how far the two crystals would react in time, or whether this interface could be grown. Other faces, endings or oxygen contents can give very different values."], "substrate": {"formula": "GeS", "space_group": "Pnma", "lattice_lengths_A": [10.519, 3.602, 4.409], "face": "(100)", "cells_in_the_ending": 1, "outer_planes_before_relaxing": "GeS, GeS at 2.5 Å", "on_the_relaxed_bare_face": "each element's outermost atom lies at a depth of 0.0 Å for Ge and 0.3 Å for S", "hse06_gap_eV": 1.69, "r2scan_rvv10_gap_without_spin_orbit_coupling_eV": 1.3, "spin_orbit_coupling_included": true, "bare_ionisation_energy_eV": 5.16, "bare_electron_affinity_eV": 3.47}, "film": {"formula": "CsO", "space_group": "Immm", "lattice_lengths_A": [4.281, 6.384, 7.485], "face": "(010)", "cells_in_the_ending": 1, "outer_planes_before_relaxing": "O, Cs₂ at 0.8 Å, O at 1.5 Å", "on_the_relaxed_bare_face": "each element's outermost atom lies at a depth of 0.0 Å for O and 0.6 Å for Cs", "note": "The lattice lengths are the unstrained crystal's, and the bare levels the strained film's.", "hse06_gap_eV": 3.23, "r2scan_rvv10_gap_without_spin_orbit_coupling_eV": 2.08, "spin_orbit_coupling_included": true, "bare_ionisation_energy_eV": 3.34, "bare_electron_affinity_eV": 0.11}, "fit": "1 cell of CsO(010) on 2 of GeS(100), with [100] along [001], in 31.8 Å² and 64 atoms; the film is strained by +3.0% and −3.8% in the plane and +0.2% along its normal", "values": {"valence_offset_eV": -0.21, "conduction_offset_eV": 1.32, "work_of_separation_J_per_m2": 0.52, "shortest_distance_across_A": 2.26, "interface_dipole_eV": -2.03, "alignment": "straddling (type I), with the lower conduction edge in GeS and the higher valence edge in GeS"}, "standard_errors": {}, "definitions": {"valence_offset_eV": "The film's valence edge less the substrate's.", "conduction_offset_eV": "The film's conduction edge less the substrate's.", "work_of_separation_J_per_m2": "The energy to part the interface into two relaxed slabs, with the film still strained.", "shortest_distance_across_A": "The shortest distance between an atom of the substrate and one of the film.", "interface_dipole_eV": "How far joining raises the film's levels against the substrate's, from where a common vacuum level puts them."}, "search": ["the learned potential PET-MAD, with D3's dispersion, relaxed 32 placings, and has a work of separation of 0.50 J/m² for this one", "GeS ends, before relaxing and in one cell of its face, in GeS, GeS at 2.5 Å", "CsO ends, before relaxing and in one cell of its face, in O, Cs₂ at 0.8 Å, O at 1.5 Å"], "other_endings": [], "bonding": "shortest distance across 2.26 Å (O–Ge, the film's atom first); contacts within 1.17 times their covalent radii and 0.7 Å of both atoms' shortest: Cs–S 6.3 per nm² at 3.45–3.56 Å, Cs–Ge 6.3 per nm² at 3.77–3.90 Å", "structure": {"cell_A": [[0.0, 4.409, 0.0], [-7.204, 0.0, 0.0], [0.0, 0.0, 57.6]], "symbols": "Ge S S Ge Ge S S Ge Ge S S Ge Ge S S Ge Ge S S Ge Ge S S Ge Ge S S Ge Ge S S Ge Ge S S Ge Ge S S Ge O Cs Cs O O Cs Cs O O Cs Cs O O Cs Cs O O Cs Cs O O Cs Cs O", "substrate_atoms": 40, "positions_from_the_learned_potential_A": [[-0.9, 2.65, 6.93], [-2.7, 4.25, 7.24], [-0.9, 2.06, 9.27], [-2.7, 0.46, 9.57], [-0.9, 3.83, 12.29], [-2.7, 2.24, 12.59], [-0.9, 0.03, 14.66], [-2.7, 1.63, 14.95], [-0.9, 2.78, 17.55], [-2.7, 4.38, 17.85], [-0.9, 2.17, 19.92], [-2.7, 0.58, 20.21], [-0.9, 3.83, 22.81], [-2.7, 2.24, 23.11], [-0.9, 0.03, 25.18], [-2.7, 1.63, 25.47], [-0.92, 2.65, 28.18], [-2.71, 4.25, 28.47], [-0.91, 2.02, 30.57], [-2.71, 0.41, 30.86], [-4.5, 2.65, 6.93], [-6.3, 4.25, 7.24], [-4.5, 2.06, 9.27], [-6.3, 0.46, 9.57], [-4.5, 3.83, 12.29], [-6.3, 2.24, 12.59], [-4.5, 0.03, 14.66], [-6.3, 1.63, 14.95], [-4.5, 2.78, 17.55], [-6.3, 4.38, 17.85], [-4.5, 2.17, 19.92], [-6.3, 0.58, 20.21], [-4.5, 3.83, 22.81], [-6.3, 2.24, 23.11], [-4.5, 0.03, 25.18], [-6.3, 1.63, 25.47], [-4.5, 2.65, 28.18], [-6.31, 4.26, 28.5], [-4.51, 2.02, 30.57], [-6.31, 0.44, 30.79], [-6.38, 3.55, 50.67], [-4.64, 1.34, 50.1], [-0.92, 1.34, 50.12], [-6.39, 3.55, 49.17], [-2.79, 1.35, 47.63], [-1.01, 3.55, 46.84], [-4.57, 3.55, 46.83], [-2.78, 1.35, 46.12], [-6.39, 3.55, 44.42], [-4.6, 1.36, 43.67], [-0.97, 1.32, 43.67], [-6.38, 3.55, 42.92], [-2.78, 1.35, 41.22], [-1.0, 3.57, 40.47], [-4.57, 3.53, 40.47], [-2.78, 1.35, 39.72], [-6.37, 3.54, 38.03], [-4.6, 1.33, 37.25], [-0.95, 1.34, 37.26], [-6.38, 3.54, 36.54], [-2.75, 1.28, 34.96], [-0.99, 3.51, 33.94], [-4.52, 3.51, 33.94], [-2.76, 1.33, 33.49]], "relaxed_positions_A": [[-0.9, 2.65, 6.93], [-2.7, 4.25, 7.24], [-0.9, 2.06, 9.27], [-2.7, 0.46, 9.57], [-0.9, 3.83, 12.29], [-2.7, 2.24, 12.59], [-0.9, 0.03, 14.66], [-2.7, 1.63, 14.95], [-0.9, 2.78, 17.55], [-2.7, 4.38, 17.85], [-0.9, 2.17, 19.92], [-2.7, 0.58, 20.21], [-0.9, 3.83, 22.81], [-2.7, 2.24, 23.11], [-0.9, 0.03, 25.18], [-2.7, 1.63, 25.47], [-0.94, 2.84, 28.07], [-2.69, 4.41, 28.39], [-0.87, 2.21, 30.46], [-2.71, 0.67, 30.98], [-4.5, 2.65, 6.93], [-6.3, 4.25, 7.24], [-4.5, 2.06, 9.27], [-6.3, 0.46, 9.57], [-4.5, 3.83, 12.29], [-6.3, 2.24, 12.59], [-4.5, 0.03, 14.66], [-6.3, 1.63, 14.95], [-4.5, 2.78, 17.55], [-6.3, 4.38, 17.85], [-4.5, 2.17, 19.92], [-6.3, 0.58, 20.21], [-4.5, 3.83, 22.81], [-6.3, 2.24, 23.11], [-4.5, 0.03, 25.18], [-6.3, 1.63, 25.47], [-4.44, 2.83, 28.09], [-6.29, 4.41, 28.4], [-4.5, 2.21, 30.49], [-6.3, 0.63, 30.68], [-6.47, 3.55, 50.36], [-4.73, 1.34, 49.79], [-1.01, 1.34, 49.81], [-6.48, 3.55, 48.86], [-2.88, 1.35, 47.31], [-1.1, 3.55, 46.53], [-4.66, 3.55, 46.52], [-2.87, 1.35, 45.81], [-6.48, 3.55, 44.11], [-4.69, 1.36, 43.36], [-1.06, 1.32, 43.36], [-6.48, 3.55, 42.61], [-2.88, 1.35, 40.91], [-1.09, 3.57, 40.16], [-4.66, 3.53, 40.16], [-2.87, 1.35, 39.41], [-6.49, 3.54, 37.71], [-4.7, 1.34, 36.98], [-1.06, 1.33, 36.94], [-6.46, 3.54, 36.22], [-2.72, 1.29, 34.51], [-1.06, 3.48, 33.66], [-4.67, 3.61, 33.76], [-3.05, 1.48, 33.07]], "largest_force_eV_per_A": 0.07}, "run_times": ["structure search with the learned potential PET-MAD and D3 (64 atoms): 149 s on 16 vCPUs (AMD EPYC).", "r²SCAN+rVV10 potentials and edges of a bulk crystal in our DFT code, 2 runs (4 to 8 atoms): 6 to 12 s each on 16 vCPUs (AMD EPYC, Intel Xeon).", "HSE06 band edges of a bulk crystal in our DFT code, 2 runs (4 to 8 atoms): 6 to 8 s each on 16 vCPUs (AMD EPYC).", "r²SCAN+rVV10 relaxation of a slab in our DFT code, 3 runs (24 to 64 atoms): 27 to 442 s each on 16 vCPUs (AMD EPYC, Intel Xeon).", "r²SCAN+rVV10 single point of a slab in our DFT code, 3 runs (24 to 64 atoms): 25 to 172 s each on 16 vCPUs (AMD EPYC, Intel Xeon)."]}